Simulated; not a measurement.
{"material": "amorphous Ge₁₉Si₁₅Se₆₆", "family": "chalcogenide glasses", "design": {"Ge": 19, "As": 0, "Sb": 0, "Si": 15, "Ga": 0, "chalcogens": {"Se": 100}}, "nominal_atomic_percent": {"Ge": 19, "Si": 15, "Se": 66.0}, "method": "One small cell of this glass, which a learned potential quenched from the melt. r²SCAN-D3 in the DFT code relaxed the atoms without spin, in a cell whose volume the potential had set, and HSE06 was run on the result. A gap lies between a cell's highest filled and lowest empty levels at Γ. The gap without tail states leaves about four orbitals per hundred atoms out of each band. The formation energy is from the elements' crystals, with no correction. The quench is many orders of magnitude faster than any real melt's, and the glass has no hydrogen or pores, so a deposited film may be denser or lighter. This composition may crystallise or unmix when it is really melted. In tests r²SCAN-D3 lowered the potential's resting cells by 20 to 75 meV/atom, so the potential's structures are approximate.", "check_against_measurements": "None of these values has been checked against measurements.", "atoms_in_the_cell": {"Ge": 15, "Se": 53, "Si": 12}, "shows_crystalline_order": false, "formation_energy_ev_per_atom": -0.267, "r2scan_gap_ev": 0.735, "r2scan_gap_without_tail_states_ev": 1.785, "hse06_gap_ev": 1.153, "hse06_gap_without_tail_states_ev": 2.373, "relaxation": {"converged": true, "steps": 15, "energy_change_ev": -1.073, "largest_force_left_ev_per_angstrom": 0.056}, "structure_from_the_learned_potential": {"cubic_cell_side_angstrom": 13.8, "positions_angstrom": {"Ge": [[4.091, 8.439, 11.667], [8.867, 4.171, 4.847], [13.55, 6.107, 4.484], [2.096, 5.453, 11.888], [3.77, 2.541, 10.772], [7.464, 6.21, 5.009], [11.118, 6.618, 11.131], [7.1, 12.38, 4.516], [6.388, 2.38, 5.024], [0.569, 0.528, 2.6], [11.016, 7.718, 6.586], [0.438, 9.898, 6.02], [11.263, 3.529, 5.52], [5.556, 5.23, 12.319], [11.127, 2.605, 11.46]], "Se": [[12.031, 8.476, 9.911], [3.818, 0.688, 9.288], [3.615, 5.012, 13.646], [10.416, 9.929, 5.637], [10.715, 6.805, 13.437], [7.861, 2.731, 3.205], [2.726, 9.112, 1.074], [1.906, 2.41, 2.026], [0.769, 7.251, 6.36], [6.605, 11.717, 2.293], [12.619, 4.614, 10.818], [9.858, 1.739, 9.663], [4.267, 12.029, 12.141], [9.477, 13.178, 0.274], [11.255, 6.616, 4.326], [2.548, 4.333, 9.845], [11.521, 12.114, 9.379], [4.83, 8.78, 0.106], [2.532, 1.484, 12.509], [12.403, 10.901, 12.876], [9.169, 10.232, 11.688], [12.058, 1.062, 2.741], [1.824, 7.778, 11.452], [1.289, 13.208, 4.561], [0.767, 12.542, 1.076], [4.372, 3.662, 4.85], [9.37, 12.948, 4.106], [4.331, 10.462, 10.391], [8.34, 7.321, 7.008], [9.495, 3.133, 13.147], [0.667, 6.046, 2.302], [2.916, 10.042, 6.219], [0.067, 4.708, 12.885], [6.729, 10.598, 6.072], [11.541, 4.37, 7.777], [1.045, 12.189, 10.671], [13.614, 1.428, 8.901], [7.667, 3.306, 6.784], [7.194, 5.787, 0.168], [5.538, 6.885, 10.618], [3.868, 7.168, 3.873], [0.101, 3.747, 4.998], [7.834, 8.028, 3.518], [12.117, 3.19, 1.722], [9.899, 9.973, 1.665], [4.345, 6.632, 7.287], [3.44, 10.676, 2.68], [5.577, 0.182, 5.406], [0.075, 9.711, 3.567], [8.962, 5.859, 10.501], [6.021, 3.149, 11.252], [11.126, 1.195, 6.189], [12.468, 0.822, 12.347]], "Si": [[10.223, 11.096, 13.511], [11.316, 10.422, 10.931], [2.989, 7.816, 5.874], [8.854, 11.963, 2.106], [13.032, 13.582, 10.382], [1.346, 11.515, 3.033], [9.065, 5.355, 12.746], [0.279, 3.841, 2.688], [2.856, 13.527, 11.103], [8.328, 9.093, 5.476], [11.543, 2.129, 8.193], [5.073, 5.806, 5.277]]}}, "structure_relaxed_by_dft": {"cubic_cell_side_angstrom": 13.8, "positions_angstrom": {"Ge": [[4.297, 8.518, 11.544], [8.578, 4.014, 5.581], [13.299, 6.164, 4.505], [2.309, 5.494, 11.778], [4.003, 2.558, 10.688], [7.198, 6.067, 5.402], [11.319, 6.542, 11.19], [6.787, 12.447, 4.345], [6.031, 2.386, 5.313], [0.805, 0.611, 2.422], [10.694, 7.688, 6.652], [0.008, 10.162, 5.617], [11.073, 3.382, 5.37], [5.775, 5.226, 12.274], [11.257, 2.465, 11.573]], "Se": [[12.223, 8.36, 9.956], [3.915, 0.806, 9.109], [3.798, 5.049, 13.561], [10.161, 9.963, 5.756], [10.961, 6.644, 13.509], [7.543, 2.938, 3.617], [2.756, 9.089, 0.896], [2.064, 2.59, 2.015], [0.438, 7.588, 6.211], [6.377, 11.899, 2.057], [12.812, 4.516, 10.817], [9.971, 1.806, 9.759], [4.713, 12.093, 11.847], [9.507, 13.062, 0.183], [11.008, 6.605, 4.335], [2.79, 4.366, 9.767], [11.761, 11.934, 9.465], [4.935, 8.856, 13.781], [2.98, 1.397, 12.494], [12.422, 10.673, 13.048], [9.263, 10.082, 11.629], [12.313, 1.152, 2.769], [2.015, 7.809, 11.356], [1.464, 13.178, 4.346], [1.251, 12.718, 0.825], [4.011, 3.682, 5.214], [9.086, 12.963, 4.026], [4.672, 10.437, 10.166], [7.996, 7.561, 7.21], [9.697, 3.051, 13.263], [0.465, 6.192, 2.303], [2.514, 10.263, 6.179], [0.328, 4.577, 12.774], [6.415, 10.654, 5.891], [11.752, 4.29, 7.679], [1.288, 12.188, 10.633], [13.662, 1.286, 8.765], [7.148, 2.982, 7.295], [7.381, 5.696, 0.176], [5.802, 6.933, 10.632], [3.661, 7.127, 4.006], [0.368, 3.992, 5.074], [7.687, 7.728, 3.712], [12.277, 3.302, 1.826], [9.612, 9.921, 1.688], [3.939, 6.954, 7.457], [3.426, 10.361, 2.787], [5.155, 0.159, 5.206], [13.58, 10.026, 3.098], [9.221, 5.683, 10.535], [6.258, 3.179, 11.178], [10.79, 1.05, 6.352], [12.7, 0.754, 12.349]], "Si": [[10.194, 10.93, 13.557], [11.447, 10.275, 11.041], [2.744, 8.056, 5.87], [8.644, 11.993, 2.005], [13.242, 13.503, 10.334], [1.454, 11.496, 2.768], [9.26, 5.25, 12.79], [0.426, 3.965, 2.804], [3.135, 13.504, 10.978], [8.093, 9.135, 5.496], [11.567, 2.086, 8.141], [4.745, 5.833, 5.578]]}}, "run_times": ["a learned potential's quench at 0.5 K/ps in LAMMPS, 4 melts to a run, 4 runs (400 atoms): 5,430 to 5,755 s each on 4 vCPUs (AMD EPYC).", "a learned potential's quench of 6 small cells in LAMMPS (80 atoms): 171 s on 4 vCPUs (AMD EPYC).", "r²SCAN-D3 relaxation, 6 runs (79 to 80 atoms): 98 to 399 s each on 16 vCPUs (AMD EPYC, Intel Xeon).", "r²SCAN-D3 single point, 6 runs (79 to 80 atoms): 11 to 28 s each on 16 vCPUs (Intel Xeon).", "HSE06 single point, 5 runs (79 to 80 atoms): 34 to 111 s each on 16 vCPUs (AMD EPYC, Intel Xeon).", "HSE06 single point (80 atoms): 525 s on 16 vCPUs (Intel Xeon)."]}